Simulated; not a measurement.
{"material": "I4₁/amd HfSiO₄(110) on Fm-3m Na₂Te(110)", "family": "junctions of semiconductors and insulators", "design": {"substrate": "Na2Te", "film": "HfSiO4", "fit": 1}, "method": "One abrupt interface between two stoichiometric slabs in vacuum, at 0 K, with the film strained to the substrate. Indices are on the axes of each space group's standard setting. Each crystal was relaxed beforehand in r²SCAN+rVV10 in VASP. The learned potential PET-MAD ranked its faces and endings, and with D3 chose the arrangement, and but for magnetic metals and some other magnets set the film's thinning and inner displacements and each slab's far face, which DFT holds as they are. r²SCAN+rVV10 in our DFT code (PAW, 480 eV, dipole correction) relaxed up to 6 Å on each side of the interface, and the same atoms of each slab alone, for up to three pairs of endings. The values are those of the pair with the highest work of separation less the cost of its two cuts, which is the potential's less what the bare slabs gain in DFT. Band edges are those of the unstrained bulk crystals in HSE06, plus any spin–orbit shift from r²SCAN in VASP, lined up by the atoms' potentials in each slab's middle, and followed to the interface along any field there.", "check_against_measurements": {"summary": "The valence offsets were compared with published measurements on 103 pairs, whatever face was measured, and the conduction offsets on 40, many of them derived from measured gaps. They were 0.91 and 0.93 eV off (root mean square). Half of the valence offsets were within 0.38 eV, but 19 missed by over 1 eV, and the worst by 3.9 eV. Sorted afterwards, those with a face that is said to be made neutral by a partly filled plane, or with a warning of a field, did no better than predicting no change, and those with a gap of over 6 eV were about 1.2 eV off. The work and the dipole are unchecked. About a fifth of the library was added after this comparison: most of its magnets, ordered alloys and semimetals, every crystal of over 24 atoms, and those with Pr, Nd or a noble gas.", "properties": {"valence offset": {"bar": "missed, with a mean error in a change of 0.92 eV, against a bar of 0.35 and 1.76 for predicting no change", "least_change_taken_as_resolved": "0.95 eV"}, "conduction offset": {"bar": "missed, with a mean error in a change of 0.70 eV, against a bar of 0.35 and 1.42 for predicting no change", "least_change_taken_as_resolved": "0.95 eV"}}}, "known_limit": "Our DFT code often warns that a k-mesh, which is shifted off Γ, lacks the crystal's symmetry. For 107 bulk crystals with that warning, the HSE06 gaps were within 0.1 eV of VASP's. Its effect on the slabs is untested.", "warnings": ["Nothing tests how far the two crystals would react in time, or whether this interface could be grown. Other faces, endings or oxygen contents can give very different values."], "substrate": {"formula": "Na2Te", "space_group": "Fm-3m", "lattice_lengths_A": [7.223, 7.223, 7.223], "face": "(110)", "cells_in_the_ending": 1, "outer_planes_before_relaxing": "Na₂Te, Na₂Te at 2.6 Å", "on_the_relaxed_bare_face": "each element's outermost atom lies at a depth of 0.0 Å for Te and 0.1 Å for Na", "hse06_gap_eV": 2.72, "r2scan_rvv10_gap_without_spin_orbit_coupling_eV": 2.66, "spin_orbit_coupling_included": true, "bare_ionisation_energy_eV": 5.07, "bare_electron_affinity_eV": 2.35}, "film": {"formula": "HfSiO4", "space_group": "I4_1/amd", "lattice_lengths_A": [6.557, 6.557, 5.963], "face": "(110)", "cells_in_the_ending": 1, "outer_planes_before_relaxing": "O₂, HfSi at 0.9 Å, O₂ at 1.7 Å, O₂ at 2.3 Å", "on_the_relaxed_bare_face": "each element's outermost atom lies at a depth of 0.0 Å for O, 0.8 Å for Si and 1.0 Å for Hf", "note": "The lattice lengths are the unstrained crystal's, and the bare levels the strained film's.", "hse06_gap_eV": 7.29, "r2scan_rvv10_gap_without_spin_orbit_coupling_eV": 6.06, "spin_orbit_coupling_included": true, "bare_ionisation_energy_eV": 9.22, "bare_electron_affinity_eV": 1.93}, "fit": "4 cells of HfSiO₄(110) on 3 of Na₂Te(110), with [1-10] along [1-1-2], in 110.7 Å² and 264 atoms; the film is strained by +4.9% and −4.6% in the plane and +0.6% along its normal", "values": {"valence_offset_eV": -3.16, "conduction_offset_eV": 1.41, "work_of_separation_J_per_m2": 0.91, "shortest_distance_across_A": 2.2, "interface_dipole_eV": 0.98, "alignment": "straddling (type I), with the lower conduction edge in Na₂Te and the higher valence edge in Na₂Te"}, "standard_errors": {}, "definitions": {"valence_offset_eV": "The film's valence edge less the substrate's.", "conduction_offset_eV": "The film's conduction edge less the substrate's.", "work_of_separation_J_per_m2": "The energy to part the interface into two relaxed slabs, with the film still strained.", "shortest_distance_across_A": "The shortest distance between an atom of the substrate and one of the film.", "interface_dipole_eV": "How far joining raises the film's levels against the substrate's, from where a common vacuum level puts them."}, "search": ["the learned potential PET-MAD, with D3's dispersion, relaxed 32 placings, and has a work of separation of 0.99 J/m² for this one", "Na₂Te ends, before relaxing and in one cell of its face, in Na₂Te, Na₂Te at 2.6 Å", "HfSiO₄ ends, before relaxing and in one cell of its face, in O₂, HfSi at 0.9 Å, O₂ at 1.7 Å, O₂ at 2.3 Å"], "other_endings": [], "bonding": "shortest distance across 2.20 Å (O–Na, the film's atom first); contacts within 1.17 times their covalent radii and 0.7 Å of both atoms' shortest: O–Na 7.2 per nm² at 2.20–2.31 Å, Hf–Te 1.8 per nm² at 3.03–3.04 Å", "structure": {"cell_A": [[5.108, 7.223, 0.0], [-10.216, 7.223, 0.0], [0.0, 0.0, 51.2]], "symbols": "Na Na Te Na Na Te Na Na Te Na Na Te Na Na Te Na Na Te Na Na Te Na Na Te Na Na Te Na Na Te Na Na Te Na Na Te Na Na Te Na Na Te Na Na Te Na Na Te Na Na Te Na Na Te Na Na Te Na Na Te Na Na Te Na Na Te Na Na Te Na Na Te O O Hf Si O O O O Hf Si O O O O Hf Si O O O O Hf Si O O O O Hf Si O O O O Hf Si O O O O Hf Si O O O O Hf Si O O O O Hf Si O O O O Hf Si O O O O Hf Si O O O O Hf Si O O O O Hf Si O O O O Hf Si O O O O Hf Si O O O O Hf Si O O O O Hf Si O O O O Hf Si O O O O Hf Si O O O O Hf Si O O O O Hf Si O O O O Hf Si O O O O Hf Si O O O O Hf Si O O O O Hf Si O O O O Hf Si O O O O Hf Si O O O O Hf Si O O O O Hf Si O O O O Hf Si O O O O Hf Si O O O O Hf Si O O", "substrate_atoms": 72, "positions_from_the_learned_potential_A": [[-5.1, 12.46, 6.72], [-5.1, 9.21, 6.72], [-2.54, 10.83, 6.66], [-2.55, 9.05, 9.16], [-2.56, 12.62, 9.16], [-5.11, 7.23, 9.1], [-5.11, 12.64, 11.71], [-5.11, 9.03, 11.71], [-2.55, 10.84, 11.71], [-2.55, 9.03, 14.26], [-2.55, 12.64, 14.26], [-5.11, 7.22, 14.26], [-5.11, 12.64, 16.81], [-5.11, 9.03, 16.81], [-2.55, 10.84, 16.81], [-2.55, 9.03, 19.37], [-2.55, 12.64, 19.37], [-5.11, 7.22, 19.37], [-5.13, 12.61, 21.9], [-5.09, 9.06, 21.91], [-2.56, 10.81, 21.88], [-2.5, 9.01, 24.74], [-7.62, 5.51, 24.28], [-5.11, 7.22, 24.34], [0.01, 5.24, 6.72], [0.01, 1.99, 6.72], [-7.65, 10.83, 6.66], [-7.66, 9.05, 9.16], [2.55, 5.4, 9.16], [-0.0, 0.0, 9.1], [-0.0, 5.42, 11.71], [-0.0, 1.81, 11.71], [2.55, 3.61, 11.71], [-7.66, 9.03, 14.26], [2.55, 5.42, 14.26], [0.0, 0.0, 14.26], [-0.0, 5.42, 16.81], [-0.0, 1.81, 16.81], [2.55, 3.61, 16.81], [-7.66, 9.03, 19.37], [2.55, 5.42, 19.37], [0.0, 0.0, 19.37], [0.04, 5.44, 21.98], [0.01, 1.86, 21.86], [2.55, 3.64, 21.88], [-7.71, 8.93, 24.27], [2.51, 5.47, 24.74], [-0.0, 0.02, 24.32], [-5.1, 5.24, 6.72], [0.01, 9.21, 6.72], [-2.54, 3.61, 6.66], [-2.55, 1.82, 9.16], [-2.56, 5.4, 9.16], [-0.0, 7.23, 9.1], [-5.11, 5.42, 11.71], [0.0, 9.03, 11.71], [-2.55, 3.61, 11.71], [-2.55, 1.81, 14.26], [-2.55, 5.42, 14.26], [-0.0, 7.22, 14.26], [-5.11, 5.42, 16.81], [-0.0, 9.03, 16.81], [-2.55, 3.61, 16.81], [2.55, 9.03, 19.37], [-2.55, 5.42, 19.37], [0.0, 7.22, 19.37], [-5.13, 5.37, 21.87], [-0.06, 8.98, 21.99], [-2.57, 3.61, 21.85], [2.53, 8.95, 24.27], [-2.57, 5.48, 24.28], [-0.01, 7.21, 24.59], [0.78, 6.03, 44.54], [-0.79, 3.07, 44.54], [2.55, 5.45, 43.55], [-0.01, 7.26, 43.75], [1.34, 7.46, 42.77], [-1.36, 1.66, 42.77], [3.7, 6.3, 42.13], [-3.71, 2.82, 42.12], [2.55, 8.17, 41.28], [-0.01, 4.56, 41.26], [-0.44, 0.44, 40.39], [0.42, 8.67, 40.39], [-2.13, 2.34, 39.8], [2.12, 6.76, 39.8], [-0.01, 7.27, 38.92], [2.55, 5.46, 38.93], [-1.2, 3.66, 38.04], [1.18, 5.45, 38.04], [1.18, 8.16, 37.48], [-1.2, 0.95, 37.48], [-0.01, 4.56, 36.6], [2.55, 8.17, 36.59], [-2.98, 2.26, 35.72], [2.97, 6.85, 35.72], [0.41, 5.95, 35.14], [-0.43, 3.16, 35.14], [2.55, 5.46, 34.26], [-0.01, 7.26, 34.27], [1.36, 7.27, 33.38], [-1.38, 1.84, 33.38], [3.73, 6.35, 32.81], [-3.75, 2.76, 32.81], [2.55, 8.17, 31.94], [-0.01, 4.56, 31.93], [-0.43, 0.44, 31.04], [0.42, 8.67, 31.06], [-2.14, 2.34, 30.43], [2.13, 6.77, 30.45], [-0.01, 7.26, 29.63], [2.58, 5.47, 29.57], [-1.17, 3.7, 28.71], [1.18, 5.46, 28.69], [1.15, 8.13, 28.18], [-1.13, 1.09, 28.02], [-5.09, 13.64, 27.23], [2.52, 8.14, 27.22], [1.93, 9.44, 26.38], [2.99, 6.76, 26.53], [-4.33, 4.23, 44.54], [-0.79, 8.49, 44.54], [-2.56, 3.65, 43.55], [-5.11, 5.46, 43.75], [-3.76, 5.65, 42.77], [-1.36, 7.08, 42.77], [-1.4, 4.5, 42.13], [-3.71, 8.23, 42.12], [-2.56, 6.36, 41.28], [-0.01, 9.97, 41.26], [-0.44, 5.86, 40.39], [-4.69, 6.87, 40.39], [-2.13, 7.76, 39.8], [-2.99, 4.96, 39.8], [-5.12, 5.46, 38.92], [-2.56, 3.65, 38.93], [-1.2, 9.08, 38.04], [-3.93, 3.65, 38.04], [-3.93, 6.35, 37.48], [-1.2, 6.37, 37.48], [-0.01, 9.97, 36.6], [-2.56, 6.36, 36.59], [-2.98, 7.68, 35.72], [-2.14, 5.05, 35.72], [-4.7, 4.14, 35.14], [-0.43, 8.58, 35.14], [-2.56, 3.65, 34.26], [-5.12, 5.46, 34.27], [-3.75, 5.46, 33.38], [-1.38, 7.26, 33.38], [-1.38, 4.55, 32.81], [-3.75, 8.17, 32.81], [-2.56, 6.36, 31.94], [-0.01, 9.97, 31.93], [-0.43, 5.86, 31.05], [-4.69, 6.86, 31.04], [-2.14, 7.76, 30.45], [-2.99, 4.97, 30.43], [-5.11, 5.46, 29.59], [-2.56, 3.66, 29.58], [-1.2, 9.08, 28.7], [-3.95, 3.61, 28.71], [-4.0, 6.23, 28.03], [-1.16, 6.41, 28.17], [-0.03, 4.64, 27.32], [-2.54, 6.39, 27.22], [-3.01, 7.78, 26.53], [-1.96, 5.08, 26.4], [-4.33, 9.64, 44.54], [-5.9, 6.68, 44.54], [-2.56, 9.07, 43.55], [-5.11, 10.87, 43.75], [-3.76, 11.07, 42.77], [-6.47, 5.27, 42.77], [-1.4, 9.91, 42.13], [-8.82, 6.43, 42.12], [-2.56, 11.78, 41.28], [-5.11, 8.17, 41.26], [-5.55, 4.05, 40.39], [-4.69, 12.28, 40.39], [-7.24, 5.96, 39.8], [-2.99, 10.38, 39.8], [-5.12, 10.88, 38.92], [-2.56, 9.07, 38.93], [-6.3, 7.27, 38.04], [-3.93, 9.06, 38.04], [-3.93, 11.77, 37.48], [-6.3, 4.56, 37.48], [-5.12, 8.17, 36.6], [-2.56, 11.78, 36.59], [-8.09, 5.87, 35.72], [-2.14, 10.46, 35.72], [-4.7, 9.56, 35.14], [-5.54, 6.77, 35.14], [-2.56, 9.07, 34.26], [-5.12, 10.88, 34.27], [-3.75, 10.88, 33.38], [-6.48, 5.45, 33.38], [-1.38, 9.97, 32.81], [-8.86, 6.37, 32.81], [-2.56, 11.78, 31.94], [-5.12, 8.17, 31.93], [-5.54, 4.05, 31.05], [-4.68, 12.28, 31.04], [-7.24, 5.96, 30.44], [-2.99, 10.37, 30.44], [-5.11, 10.88, 29.56], [-2.6, 9.05, 29.57], [-6.29, 7.28, 28.68], [-4.0, 9.0, 28.72], [-3.92, 11.6, 28.05], [-6.28, 4.58, 28.15], [0.02, 9.9, 27.32], [-2.51, 11.75, 27.18], [-8.2, 5.81, 26.38], [-1.78, 10.57, 26.25], [-9.44, 7.84, 44.54], [-5.9, 12.1, 44.54], [-7.66, 7.26, 43.55], [-0.01, 1.85, 43.75], [1.34, 2.04, 42.77], [-6.47, 10.69, 42.77], [-6.51, 8.11, 42.13], [1.39, 4.62, 42.12], [-7.67, 9.97, 41.28], [-5.11, 13.59, 41.26], [-5.55, 9.47, 40.39], [0.42, 3.25, 40.39], [-7.24, 11.37, 39.8], [-8.1, 8.57, 39.8], [-0.01, 1.85, 38.92], [-7.67, 7.26, 38.93], [-6.3, 12.69, 38.04], [-9.04, 7.26, 38.04], [1.18, 2.74, 37.48], [-6.3, 9.98, 37.48], [-5.12, 13.58, 36.6], [-7.67, 9.97, 36.59], [2.13, 4.07, 35.72], [-7.25, 8.66, 35.72], [-9.8, 7.75, 35.14], [-5.54, 12.19, 35.14], [-7.67, 7.27, 34.26], [-0.01, 1.85, 34.27], [-8.86, 9.08, 33.38], [-6.48, 10.87, 33.38], [-6.48, 8.16, 32.81], [1.36, 4.56, 32.81], [-7.67, 9.97, 31.94], [-5.12, 13.59, 31.93], [-5.55, 9.47, 31.04], [0.41, 3.25, 31.05], [-7.24, 11.38, 30.43], [-8.1, 8.57, 30.44], [-0.01, 1.85, 29.59], [-7.67, 7.26, 29.57], [-6.23, 12.75, 28.71], [-9.05, 7.25, 28.68], [1.16, 2.73, 28.16], [-6.3, 10.15, 28.03], [-5.15, 8.11, 27.24], [-7.72, 10.0, 27.18], [1.77, 3.95, 26.25], [-7.14, 8.71, 26.39]], "relaxed_positions_A": [[-5.1, 12.46, 6.72], [-5.1, 9.21, 6.72], [-2.54, 10.83, 6.66], [-2.55, 9.05, 9.16], [-2.56, 12.62, 9.16], [-5.11, 7.23, 9.1], [-5.11, 12.64, 11.71], [-5.11, 9.03, 11.71], [-2.55, 10.84, 11.71], [-2.55, 9.03, 14.26], [-2.55, 12.64, 14.26], [-5.11, 7.22, 14.26], [-5.11, 12.64, 16.81], [-5.11, 9.03, 16.81], [-2.55, 10.84, 16.81], [-2.55, 9.03, 19.37], [-2.55, 12.64, 19.37], [-5.11, 7.22, 19.37], [-5.12, 12.63, 21.9], [-5.09, 9.04, 21.91], [-2.57, 10.79, 21.94], [-2.51, 9.01, 24.72], [-7.67, 5.52, 24.29], [-5.13, 7.15, 24.37], [0.01, 5.24, 6.72], [0.01, 1.99, 6.72], [-7.65, 10.83, 6.66], [-7.66, 9.05, 9.16], [2.55, 5.4, 9.16], [-0.0, 0.0, 9.1], [0.0, 5.42, 11.71], [0.0, 1.81, 11.71], [2.55, 3.61, 11.71], [-7.66, 9.03, 14.26], [2.55, 5.42, 14.26], [0.0, 0.0, 14.26], [0.0, 5.42, 16.81], [0.0, 1.81, 16.81], [2.55, 3.61, 16.81], [-7.66, 9.03, 19.37], [2.55, 5.42, 19.37], [0.0, 0.0, 19.37], [0.04, 5.46, 21.98], [0.02, 1.88, 21.84], [2.57, 3.66, 21.94], [-7.66, 8.93, 24.29], [2.51, 5.48, 24.72], [0.01, 0.09, 24.35], [-5.1, 5.24, 6.72], [0.01, 9.21, 6.72], [-2.54, 3.61, 6.66], [-2.55, 1.82, 9.16], [-2.56, 5.4, 9.16], [-0.0, 7.23, 9.1], [-5.11, 5.42, 11.71], [0.0, 9.03, 11.71], [-2.55, 3.61, 11.71], [-2.55, 1.81, 14.26], [-2.55, 5.42, 14.26], [0.0, 7.22, 14.26], [-5.11, 5.42, 16.81], [0.0, 9.03, 16.81], [-2.55, 3.61, 16.81], [2.55, 9.03, 19.37], [-2.55, 5.42, 19.37], [0.0, 7.22, 19.37], [-5.13, 5.35, 21.84], [-0.05, 8.98, 21.97], [-2.56, 3.61, 21.87], [2.51, 8.96, 24.28], [-2.53, 5.48, 24.28], [-0.01, 7.21, 24.61], [0.78, 6.03, 44.55], [-0.79, 3.07, 44.55], [2.55, 5.45, 43.56], [-0.0, 7.26, 43.76], [1.34, 7.46, 42.78], [-1.36, 1.66, 42.78], [3.71, 6.3, 42.14], [-3.71, 2.82, 42.13], [2.55, 8.17, 41.29], [-0.0, 4.56, 41.27], [-0.44, 0.44, 40.4], [0.42, 8.67, 40.4], [-2.13, 2.34, 39.81], [2.12, 6.76, 39.81], [-0.01, 7.26, 38.93], [2.55, 5.46, 38.94], [-1.19, 3.66, 38.05], [1.18, 5.45, 38.05], [1.18, 8.16, 37.48], [-1.19, 0.95, 37.49], [-0.01, 4.55, 36.61], [2.55, 8.17, 36.6], [-2.98, 2.26, 35.73], [2.97, 6.85, 35.73], [0.41, 5.95, 35.15], [-0.43, 3.16, 35.15], [2.55, 5.46, 34.27], [-0.01, 7.26, 34.28], [1.36, 7.27, 33.39], [-1.38, 1.84, 33.39], [3.73, 6.35, 32.82], [-3.75, 2.76, 32.82], [2.55, 8.17, 31.95], [-0.01, 4.56, 31.94], [-0.43, 0.45, 31.06], [0.41, 8.66, 31.08], [-2.15, 2.34, 30.46], [2.14, 6.77, 30.47], [-0.01, 7.26, 29.64], [2.58, 5.47, 29.58], [-1.16, 3.7, 28.73], [1.17, 5.45, 28.72], [1.15, 8.12, 28.2], [-1.14, 1.09, 28.05], [-5.1, 13.65, 27.25], [2.51, 8.14, 27.23], [1.93, 9.44, 26.41], [3.0, 6.75, 26.56], [-4.33, 4.23, 44.55], [-0.79, 8.49, 44.55], [-2.56, 3.65, 43.56], [-5.11, 5.46, 43.76], [-3.76, 5.65, 42.78], [-1.36, 7.07, 42.78], [-1.4, 4.49, 42.14], [-3.71, 8.23, 42.13], [-2.56, 6.36, 41.29], [-0.0, 9.97, 41.27], [-0.44, 5.86, 40.4], [-4.69, 6.87, 40.4], [-2.13, 7.76, 39.81], [-2.99, 4.96, 39.81], [-5.11, 5.46, 38.93], [-2.56, 3.65, 38.94], [-1.19, 9.08, 38.05], [-3.93, 3.64, 38.05], [-3.93, 6.35, 37.48], [-1.19, 6.37, 37.49], [-0.01, 9.97, 36.61], [-2.56, 6.36, 36.6], [-2.98, 7.68, 35.73], [-2.14, 5.05, 35.73], [-4.69, 4.14, 35.15], [-0.43, 8.58, 35.15], [-2.56, 3.65, 34.27], [-5.11, 5.46, 34.28], [-3.75, 5.46, 33.39], [-1.38, 7.26, 33.39], [-1.38, 4.55, 32.82], [-3.75, 8.17, 32.82], [-2.56, 6.36, 31.95], [-0.01, 9.97, 31.94], [-0.42, 5.87, 31.08], [-4.7, 6.86, 31.06], [-2.15, 7.75, 30.47], [-2.97, 4.97, 30.46], [-5.11, 5.45, 29.6], [-2.56, 3.65, 29.59], [-1.19, 9.08, 28.72], [-3.96, 3.61, 28.73], [-3.99, 6.22, 28.06], [-1.17, 6.41, 28.19], [-0.03, 4.64, 27.32], [-2.53, 6.39, 27.24], [-3.02, 7.79, 26.57], [-1.96, 5.08, 26.42], [-4.33, 9.64, 44.55], [-5.9, 6.68, 44.55], [-2.56, 9.07, 43.56], [-5.11, 10.87, 43.76], [-3.76, 11.07, 42.78], [-6.46, 5.27, 42.78], [-1.4, 9.91, 42.14], [-8.82, 6.43, 42.13], [-2.56, 11.78, 41.29], [-5.11, 8.17, 41.27], [-5.54, 4.05, 40.4], [-4.69, 12.28, 40.4], [-7.24, 5.96, 39.81], [-2.99, 10.38, 39.81], [-5.11, 10.88, 38.93], [-2.56, 9.07, 38.94], [-6.3, 7.27, 38.05], [-3.93, 9.06, 38.05], [-3.93, 11.77, 37.48], [-6.3, 4.56, 37.49], [-5.11, 8.17, 36.61], [-2.56, 11.78, 36.6], [-8.09, 5.87, 35.73], [-2.14, 10.46, 35.73], [-4.69, 9.56, 35.15], [-5.54, 6.77, 35.15], [-2.56, 9.07, 34.27], [-5.11, 10.87, 34.28], [-3.75, 10.88, 33.39], [-6.48, 5.45, 33.39], [-1.38, 9.97, 32.82], [-8.86, 6.37, 32.82], [-2.56, 11.78, 31.95], [-5.11, 8.17, 31.94], [-5.53, 4.06, 31.07], [-4.69, 12.27, 31.07], [-7.26, 5.96, 30.46], [-2.97, 10.37, 30.47], [-5.11, 10.87, 29.58], [-2.6, 9.05, 29.59], [-6.28, 7.28, 28.7], [-4.01, 8.99, 28.76], [-3.91, 11.56, 28.09], [-6.28, 4.58, 28.18], [0.02, 9.9, 27.33], [-2.51, 11.74, 27.2], [-8.24, 5.8, 26.41], [-1.79, 10.56, 26.28], [-9.43, 7.84, 44.55], [-5.9, 12.1, 44.55], [-7.66, 7.26, 43.56], [-0.0, 1.84, 43.76], [1.34, 2.04, 42.78], [-6.46, 10.69, 42.78], [-6.51, 8.11, 42.14], [1.39, 4.62, 42.13], [-7.67, 9.97, 41.29], [-5.11, 13.59, 41.27], [-5.54, 9.47, 40.4], [0.42, 3.25, 40.4], [-7.24, 11.37, 39.81], [-8.1, 8.57, 39.81], [-0.01, 1.85, 38.93], [-7.67, 7.26, 38.94], [-6.3, 12.69, 38.05], [-9.04, 7.26, 38.05], [1.18, 2.74, 37.48], [-6.3, 9.98, 37.49], [-5.11, 13.58, 36.61], [-7.67, 9.97, 36.6], [2.13, 4.07, 35.73], [-7.25, 8.66, 35.73], [-9.8, 7.75, 35.15], [-5.54, 12.19, 35.15], [-7.67, 7.26, 34.27], [-0.01, 1.85, 34.28], [-8.86, 9.08, 33.39], [-6.48, 10.87, 33.39], [-6.48, 8.16, 32.82], [1.36, 4.56, 32.82], [-7.67, 9.97, 31.95], [-5.11, 13.58, 31.94], [-5.54, 9.48, 31.07], [0.41, 3.24, 31.07], [-7.26, 11.38, 30.47], [-8.08, 8.57, 30.46], [-0.01, 1.86, 29.59], [-7.67, 7.26, 29.58], [-6.22, 12.76, 28.75], [-9.06, 7.25, 28.7], [1.16, 2.71, 28.18], [-6.32, 10.18, 28.08], [-5.13, 8.1, 27.25], [-7.72, 10.01, 27.2], [1.77, 3.97, 26.28], [-7.09, 8.73, 26.41]], "largest_force_eV_per_A": 0.041}, "run_times": ["structure search with the learned potential PET-MAD and D3 (264 atoms): 713 s on 16 vCPUs (Intel Xeon).", "r²SCAN+rVV10 potentials and edges of a bulk crystal in our DFT code, 2 runs (3 to 12 atoms): 5 to 7 s each on 16 vCPUs (AMD EPYC).", "HSE06 band edges of a bulk crystal in our DFT code, 2 runs (3 to 12 atoms): 6 to 29 s each on 16 vCPUs (AMD EPYC, Intel Xeon).", "r²SCAN+rVV10 relaxation of a slab in our DFT code, 3 runs (72 to 264 atoms): 58 to 908 s each on 16 vCPUs (AMD EPYC, Intel Xeon).", "r²SCAN+rVV10 single point of a slab in our DFT code, 3 runs (72 to 264 atoms): 63 to 637 s each on 16 vCPUs (AMD EPYC, Intel Xeon)."]}